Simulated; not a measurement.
{"property": "segregation of a dopant, solute or vacancy to a planar fault", "host": "GaSb", "host_structure": "zinc-blende", "fault": "intrinsic stacking fault on (1 1 1)", "guest": "Ge on a site of Ga, at a charge of +1", "series": ["Guests on sites of Ga at the intrinsic stacking fault on (1 1 1) in zinc-blende GaSb"], "definition": "A segregation energy is that of the cell with the guest at a site, less that with it at the reference, 13.7 Å from the fault's middle. A negative one means that the fault binds the guest. The cell has a uniform background of opposite charge, and no free carriers. The record is for this charge alone, which needn't be the stable one. The fault is polar: in r²SCAN an electron's potential energy steps by −0.018 eV across it, as the height rises towards the cation face. So a positive guest lies 0.018 eV higher anywhere above the fault, until free carriers screen the step. Its energies are shifted to count from the crystal on the other side, with the repeated cell's own field taken out. Every method takes r²SCAN's step, so they agree more than they otherwise would.", "method": "r²SCAN, with plane waves and PAW, in a fixed periodic cell of 192 sites, in which the faults lie 28 Å apart and the guest 15.0 Å from its images. The learned potential PET-MAD, which knows no charge, relaxed 20 starts, with the guest or its neighbours pushed off each site. r²SCAN relaxed every atom, from each ideal site, shaken and without symmetry. The plane waves faded out smoothly about a cutoff of 360 eV, with Gaussian smearing of 0.01 eV, and energies are taken to zero width. The k-mesh was 2×2×1, shifted off Γ. The DFT code's search for lower electronic states ran on each final structure, and included magnetic ones. HSE06 and PBEsol repeated the main sites as single points on r²SCAN's structures, at 300 and 300 eV. The structures were scaled by 0.997 for PBEsol, which brings the pure host to that functional's own volume. There is no spin–orbit coupling, and no vibration or temperature. Neighbours are listed out to 3.24 Å, or to 1.22 times the nearest one's distance if that is more.", "known_errors": "No segregation energy has been checked against a measurement. Wider or longer cells moved ten guests' energies by 0.003 eV (3%) on average, and at most by 0.019. A search with about three times the starts, and harder shakes, changed one of 32 cases drawn at random by over 0.01 eV: an interstitial H, by 0.08. None of those guests had a lone pair.", "segregation_energy_on_the_site_nearest_the_fault's_middle_eV": {"r2SCAN": -0.003, "HSE06": 0.001, "PBEsol": -0.005}, "agreement": "Every method is within 0.01 of zero.", "lowest_site_near_the_fault": {"height_ang": -3.12, "segregation_energy_eV": {"r2SCAN": -0.004, "HSE06": 0.0, "PBEsol": -0.006}}, "sites": [{"height_ang": 0.45, "segregation_energy_eV": {"r2SCAN": -0.003, "HSE06": 0.001, "PBEsol": -0.005}, "r2SCAN": {"without_the_guest": {"stacking": "hexagonal", "neighbours_ang": "3 Sb at 2.658, 1 Sb at 2.669", "bader_charge_e": 0.38}, "neighbours_ang": "3 Sb at 2.676, 1 Sb at 2.689", "move_off_the_site_ang": 0.0, "bader_charge_e": 0.02, "gap_on_a_mesh_that_misses_the_band_edges_eV": 0.85}}, {"height_ang": -3.12, "segregation_energy_eV": {"r2SCAN": -0.004, "HSE06": 0.0, "PBEsol": -0.006}, "r2SCAN": {"without_the_guest": {"stacking": "hexagonal", "neighbours_ang": "3 Sb at 2.656, 1 Sb at 2.670", "bader_charge_e": 0.38}, "neighbours_ang": "3 Sb at 2.679, 1 Sb at 2.691", "move_off_the_site_ang": 0.0, "bader_charge_e": 0.02, "gap_on_a_mesh_that_misses_the_band_edges_eV": 0.88}}, {"height_ang": 4.0, "segregation_energy_eV": {"r2SCAN": 0.011}, "r2SCAN": {"without_the_guest": {"stacking": "cubic", "neighbours_ang": "4 Sb at 2.656", "bader_charge_e": 0.38}, "neighbours_ang": "4 Sb at 2.675", "move_off_the_site_ang": 0.01, "bader_charge_e": 0.02, "gap_on_a_mesh_that_misses_the_band_edges_eV": 0.82}}, {"height_ang": 11.08, "segregation_energy_eV": {"r2SCAN": 0.019}, "r2SCAN": {"without_the_guest": {"stacking": "cubic", "neighbours_ang": "4 Sb at 2.655", "bader_charge_e": 0.38}, "neighbours_ang": "4 Sb at 2.677", "move_off_the_site_ang": 0.0, "bader_charge_e": 0.02, "gap_on_a_mesh_that_misses_the_band_edges_eV": 0.81}}, {"height_ang": -13.74, "role": "the reference", "stands_at_eV": 0.0, "r2SCAN": {"without_the_guest": {"stacking": "cubic", "neighbours_ang": "4 Sb at 2.655", "bader_charge_e": 0.38}, "neighbours_ang": "4 Sb at 2.677", "move_off_the_site_ang": 0.0, "bader_charge_e": 0.02, "gap_on_a_mesh_that_misses_the_band_edges_eV": 0.82}}], "clean_fault_r2SCAN": {"energy_mJ_per_m2": 48.8, "expansion_along_the_normal_ang": 0.031, "volume_for_each_site_ang3": 28.86}, "perfect_crystal_r2SCAN": {"space_group": "F-43m (216)", "unstrained_cell_to_which_the_indices_refer": {"a_ang": 6.132, "b_ang": 6.132, "c_ang": 6.132, "alpha": 90.0, "beta": 90.0, "gamma": 90.0}, "bulk_modulus_at_fixed_shape_and_sites_GPa": 54, "unstrained_gap_eV": 0.42}, "structures_r2SCAN": {"about": "The atoms are those nearest the guest, in Å from it, with z along the fault's normal.", "cell_ang": [[13.009, -7.511, 0.0], [0.0, 15.021, 0.0], [0.0, 0.0, 28.356]], "at_a_height_of_0.45_ang": ["Ge 0.000 0.000 0.000", "Sb -2.181 -1.260 -0.900", "Sb 0.000 2.521 -0.900", "Sb 2.183 -1.260 -0.900", "Sb 0.004 0.002 2.689", "Ga 2.198 3.752 0.020", "Ga 4.348 0.027 0.020", "Ga -4.348 0.027 0.020", "Ga -2.150 -3.780 0.020", "Ga 2.150 -3.780 0.020", "Ga -2.198 3.752 0.020", "Ga -2.191 -1.265 3.552", "Ga 0.004 2.537 3.552", "Ga 2.199 -1.266 3.552", "Ga -2.159 -1.247 -3.595", "Ga 0.000 2.494 -3.594", "Ga 2.160 -1.246 -3.595", "Sb 0.000 0.000 -4.478"], "at_the_reference": ["Ge 0.000 0.000 0.000", "Sb -0.001 0.000 2.676", "Sb 2.185 1.262 -0.895", "Sb -0.001 -2.524 -0.895", "Sb -2.186 1.261 -0.895", "Ga 2.152 3.780 0.018", "Ga 4.349 -0.026 0.018", "Ga -2.197 -3.754 0.018", "Ga 2.196 -3.754 0.018", "Ga -4.349 -0.026 0.018", "Ga -2.153 3.779 0.018", "Ga 2.194 -1.267 3.537", "Ga 0.000 2.535 3.537", "Ga 2.153 1.243 -3.572", "Ga -2.196 -1.268 3.537", "Ga 0.000 -2.486 -3.573", "Ga -2.153 1.243 -3.573"]}, "run_times": ["r²SCAN relaxation of the perfect crystal, in the DFT code (2 atoms): 9 s on 8 vCPUs (AMD EPYC).", "r²SCAN relaxation of a fault, with single points of it and of the perfect crystal, in the DFT code, 2 runs (16 to 28 atoms): 70 to 165 s each on 16 vCPUs (AMD EPYC).", "a search of a guest's sites and forms on the learned potential PET-MAD (192 atoms): 119 s on 16 vCPUs (AMD EPYC).", "r²SCAN runs of the wide cell without a guest, in the DFT code, 2 runs (192 atoms): 84 to 234 s each on 16 vCPUs (AMD EPYC, AMD EPYC 9755).", "r²SCAN relaxation and single point of a guest at one site, in the DFT code, 5 runs (192 atoms): 553 to 988 s each on 16 vCPUs (AMD EPYC, Intel Xeon).", "HSE06 single points on r²SCAN's structures, in the DFT code (192 atoms): 82 s on one H100.", "PBEsol search for the perfect crystal's volume, in the DFT code (2 atoms): 5 s on 8 vCPUs (AMD EPYC).", "PBEsol single points on r²SCAN's structures, in the DFT code, 3 runs (192 atoms): 375 to 605 s each on 16 vCPUs (Intel Xeon 6975P-C, Intel Xeon Platinum 8488C)."]}